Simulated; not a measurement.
{"series": "The Σ25 (430)[001] symmetric tilt boundary in CsCl type crystals", "what_changes": "the crystal", "about": "These values are gathered from the members' own records, and the series may have further members that aren't given here. A pair of members is compared in the methods that have both. The methods disagree on it if two put it in opposite orders, each by more than any stated margin, and it's otherwise too close to tell if one is within that margin. Signs are counted likewise. A percentage is null where the mean size is within the margin. Agreement between methods doesn't show that they're right.", "quantities": [{"quantity": "the boundary's energy, in J/m²", "methods_and_checks": [{"for": ["CoAl"], "about": "DFT at 0 K in the DFT code, on the lowest form that a search with potentials found, but for any that was set aside. The boundary has the crystal's own composition. The parted faces keep the boundary's repeat, with no larger reconstruction, and may keep part of the boundary. A larger repeat or a further search may find a weaker cut. Our energies of conducting compounds' boundaries have no lab check, as we found no usable measurement."}, {"for": ["IrAl", "NiAl", "RhAl", "RuAl"], "about": "DFT at 0 K in the DFT code, on the lowest form that a search with potentials found, but for any that was set aside. r²SCAN relaxed it, and PBEsol and RPBE are single points, scaled to their own bulk volumes. The boundary has the crystal's own composition. The parted faces keep the boundary's repeat, with no larger reconstruction, and may keep part of the boundary. A larger repeat or a further search may find a weaker cut. Our energies of conducting compounds' boundaries have no lab check, as we found no usable measurement."}], "members": [{"member": "CoAl"}, {"member": "IrAl", "note": "Few or none of the search's random starts led straight to this form, so a lower one may well exist. The grains are distorted even in their middles (an atom's neighbours lie up to 0.13 Å from their places), so the two boundaries interact. ", "r²SCAN": 1.392, "PBEsol": 1.354, "RPBE": 1.19}, {"member": "NiAl", "note": "The grains are distorted even in their middles (an atom's neighbours lie up to 0.19 Å from their places), so the two boundaries interact. ", "r²SCAN": 1.059, "PBEsol": 0.994, "RPBE": 0.874}, {"member": "RhAl", "note": "The grains are distorted even in their middles (an atom's neighbours lie up to 0.13 Å from their places), so the two boundaries interact. ", "r²SCAN": 1.488, "PBEsol": 1.453, "RPBE": 1.272}, {"member": "RuAl", "note": "The grains are distorted even in their middles (an atom's neighbours lie up to 0.21 Å from their places), so the two boundaries interact. ", "r²SCAN": 1.488, "PBEsol": 1.487, "RPBE": 1.325}]}, {"quantity": "the work of separation, in J/m²", "methods_and_checks": [{"for": ["CoAl"], "about": "DFT at 0 K in the DFT code, on the lowest form that a search with potentials found, but for any that was set aside. The boundary has the crystal's own composition. The parted faces keep the boundary's repeat, with no larger reconstruction, and may keep part of the boundary. A larger repeat or a further search may find a weaker cut. Our energies of conducting compounds' boundaries have no lab check, as we found no usable measurement."}, {"for": ["IrAl", "NiAl", "RhAl", "RuAl"], "about": "DFT at 0 K in the DFT code, on the lowest form that a search with potentials found, but for any that was set aside. r²SCAN relaxed it, and PBEsol and RPBE are single points, scaled to their own bulk volumes. The boundary has the crystal's own composition. The parted faces keep the boundary's repeat, with no larger reconstruction, and may keep part of the boundary. A larger repeat or a further search may find a weaker cut. Our energies of conducting compounds' boundaries have no lab check, as we found no usable measurement."}], "members": [{"member": "CoAl"}, {"member": "IrAl", "note": "Few or none of the search's random starts led straight to this form, so a lower one may well exist. The grains are distorted even in their middles (an atom's neighbours lie up to 0.13 Å from their places), so the two boundaries interact. ", "r²SCAN": 3.03, "PBEsol": 3.22, "RPBE": 2.47}, {"member": "NiAl", "note": "The grains are distorted even in their middles (an atom's neighbours lie up to 0.19 Å from their places), so the two boundaries interact. ", "r²SCAN": 2.95, "PBEsol": 3.09, "RPBE": 2.39}, {"member": "RhAl", "note": "The grains are distorted even in their middles (an atom's neighbours lie up to 0.13 Å from their places), so the two boundaries interact. ", "r²SCAN": 2.86, "PBEsol": 3.04, "RPBE": 2.31}, {"member": "RuAl", "note": "The grains are distorted even in their middles (an atom's neighbours lie up to 0.21 Å from their places), so the two boundaries interact. ", "r²SCAN": 3.68, "PBEsol": 3.92, "RPBE": 3.1}]}, {"quantity": "the excess volume, in Å³/Å²", "methods_and_checks": [{"for": ["CoAl"], "about": "DFT at 0 K in the DFT code, on the lowest form that a search with potentials found, but for any that was set aside. The boundary has the crystal's own composition. The parted faces keep the boundary's repeat, with no larger reconstruction, and may keep part of the boundary. A larger repeat or a further search may find a weaker cut. Our energies of conducting compounds' boundaries have no lab check, as we found no usable measurement."}, {"for": ["IrAl", "NiAl", "RhAl", "RuAl"], "about": "DFT at 0 K in the DFT code, on the lowest form that a search with potentials found, but for any that was set aside. r²SCAN relaxed it, and PBEsol and RPBE are single points, scaled to their own bulk volumes. The boundary has the crystal's own composition. The parted faces keep the boundary's repeat, with no larger reconstruction, and may keep part of the boundary. A larger repeat or a further search may find a weaker cut. Our energies of conducting compounds' boundaries have no lab check, as we found no usable measurement."}], "members": [{"member": "CoAl"}, {"member": "IrAl", "note": "Few or none of the search's random starts led straight to this form, so a lower one may well exist. The grains are distorted even in their middles (an atom's neighbours lie up to 0.13 Å from their places), so the two boundaries interact. ", "r²SCAN": 0.39}, {"member": "NiAl", "note": "The grains are distorted even in their middles (an atom's neighbours lie up to 0.19 Å from their places), so the two boundaries interact. ", "r²SCAN": 0.27}, {"member": "RhAl", "note": "The grains are distorted even in their middles (an atom's neighbours lie up to 0.13 Å from their places), so the two boundaries interact. ", "r²SCAN": 0.36}, {"member": "RuAl", "note": "The grains are distorted even in their middles (an atom's neighbours lie up to 0.21 Å from their places), so the two boundaries interact. ", "r²SCAN": 0.27}]}]}